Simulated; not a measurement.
{"material": "Cmcm ZrSi₂(010) on Pnma NaMgF₃(010)", "family": "metals on semiconductors and insulators", "design": {"substrate": "NaMgF3", "film": "ZrSi2", "fit": 1}, "method": "One abrupt interface between two stoichiometric slabs in vacuum, at 0 K, with the film strained to the substrate. Indices are on the axes of each space group's standard setting. Each crystal was relaxed beforehand in r²SCAN+rVV10 in VASP. The learned potential PET-MAD ranked its faces and endings, and with D3 chose the arrangement, and but for magnetic metals and some other magnets set the film's thinning and inner displacements and each slab's far face, which DFT holds as they are. r²SCAN+rVV10 in our DFT code (PAW, 480 eV, dipole correction) relaxed up to 6 Å on each side of the interface, and the same atoms of each slab alone, for up to three pairs of endings. The values are those of the pair with the highest work of separation less the cost of its two cuts, which is the potential's less what the bare slabs gain in DFT. Band edges are those of the unstrained bulk crystals in HSE06, plus any spin–orbit shift from r²SCAN in VASP, lined up by the atoms' potentials in each slab's middle, and followed to the interface along any field there.", "check_against_measurements": {"summary": "The barriers were compared with published measurements on 249 pairs, whatever face was measured and with a pair's two barriers related by its measured gap, and were 0.45 eV off for electrons and 0.53 for holes (root mean square), with the largest misses on wide gaps. Their differences between two substrates under one metal beat predicting none, though for electrons only narrowly without the gaps of over 5 eV, but those between two metals on one substrate didn't: they were 0.44 eV off against 0.38, though 70% of those measured at 0.2 eV or more had the right sign. The works were compared with those of 62 pairs, mostly from liquid drops on ceramics or glass and then raised by 28% (the median by which the solid metals' calculated surface energies exceed their liquids' measured surface tensions), and were 0.76 J/m² too high on average, most of all on nitrides, SiC and diamond, and their differences were worse than predicting none (1.04 against 0.54 J/m²). The dipole is unchecked. Where two metals' barriers were calculated to differ by 0.65 eV or more, the measured difference was typically a third of that, so a ranking of metals is the calculation's, and may not hold in real contacts. The 25 electron barriers that were calculated at 0.6 eV or less, with 1.5 eV or more for holes, were 0.5 eV too low on average. About a fifth of the library was added after this comparison: most of its magnets, ordered alloys and semimetals, every crystal of over 24 atoms, and those with Pr, Nd or a noble gas. Eleven electron barriers with those metals, seven of them Cr's, were then 0.77 eV off, or 0.43 without Cr on BN, which was 2.2 eV too low. Three more were stopped unfinished.", "properties": {"electron barrier": {"bar": "missed, with an error in a change of substrate of 0.63 eV, against a bar of 0.40 and 1.31 for predicting no change", "least_change_taken_as_resolved": "0.65 eV"}, "hole barrier": {"bar": "missed, with an error in a change of substrate of 0.80 eV, against a bar of 0.40 and 1.71 for predicting no change", "least_change_taken_as_resolved": "0.8 eV"}}, "failed": {"a barrier's change between two metals on one substrate": "an error of 0.44 eV, against a bar of 0.40 and 0.38 for predicting no change", "work of separation": "an error in a change of 1.04 J/m², against a bar of 0.45 and 0.54 for predicting no change"}}, "known_limit": "Against measurements of liquid metals on crystals with a gap, this method's works of separation did worse than predicting no change. They are those of ideal, clean faces, and can be many times the measured ones, above all on diamond, SiC and nitrides.", "warnings": ["Nothing tests how far the two crystals would react in time, or whether this interface could be grown. Other faces, endings or oxygen contents can give very different values."], "substrate": {"formula": "NaMgF3", "space_group": "Pnma", "lattice_lengths_A": [5.442, 7.553, 5.269], "face": "(010)", "cells_in_the_ending": 1, "outer_planes_before_relaxing": "Na₂F₂, F₂ at 1.5 Å, Mg₂ at 1.9 Å, F₂ at 2.3 Å", "on_the_relaxed_bare_face": "each element's outermost atom lies at a depth of 0.0 Å for F, 0.2 Å for Na and 1.9 Å for Mg", "hse06_gap_eV": 9.61, "r2scan_rvv10_gap_without_spin_orbit_coupling_eV": 8.16, "spin_orbit_coupling_included": false, "bare_ionisation_energy_eV": 9.23, "bare_electron_affinity_eV": -0.38}, "film": {"formula": "ZrSi2", "space_group": "Cmcm", "lattice_lengths_A": [3.682, 14.811, 3.664], "face": "(010)", "cells_in_the_ending": 1, "outer_planes_before_relaxing": "Zr, Si at 0.8 Å, Si at 2.3 Å", "on_the_relaxed_bare_face": "each element's outermost atom lies at a depth of 0.0 Å for Si and 0.5 Å for Zr", "note": "The lattice lengths are the unstrained crystal's, and the bare levels the strained film's.", "bare_work_function_eV": 3.95}, "fit": "2 cells of ZrSi₂(010) on 1 of NaMgF₃(010), with [10-1] along [001], in 28.7 Å² and 74 atoms; the film is strained by +4.8% and +1.4% in the plane and −1.9% along its normal", "values": {"electron_barrier_eV": 1.49, "hole_barrier_eV": 8.12, "work_of_separation_J_per_m2": 1.21, "shortest_distance_across_A": 2.31, "interface_dipole_eV": 2.84}, "standard_errors": {}, "definitions": {"electron_barrier_eV": "The substrate's conduction edge less the Fermi level.", "hole_barrier_eV": "The Fermi level less the substrate's valence edge.", "work_of_separation_J_per_m2": "The energy to part the interface into two relaxed slabs, with the film still strained.", "shortest_distance_across_A": "The shortest distance between an atom of the substrate and one of the film.", "interface_dipole_eV": "How far joining raises the film's levels against the substrate's, from where a common vacuum level puts them."}, "search": ["the learned potential PET-MAD, with D3's dispersion, relaxed 48 placings of 6 pairs of endings, and has a work of separation of 1.60 J/m² for this one", "NaMgF₃ ends, before relaxing and in one cell of its face, in Na₂F₂, F₂ at 1.5 Å, Mg₂ at 1.9 Å, F₂ at 2.3 Å", "ZrSi₂ ends, before relaxing and in one cell of its face, in Zr, Si at 0.8 Å, Si at 2.3 Å"], "other_endings": ["in the same DFT with NaMgF₃ ending in F₂, Mg₂ at 0.4 Å, F₂ at 0.8 Å, Na₂F₂ at 2.3 Å, which ranks 0.11 J/m² behind: electron barrier 2.41 eV, hole barrier 7.20 eV, dipole +1.38 eV and work of separation 1.09 J/m², with a bare ionisation energy of 9.77 eV for NaMgF₃ and Zr–F nearest across (its joined cell's furthest atom, of F, moved 0.32 Å)", "in the same DFT with ZrSi₂ ending in Si, Zr at 0.8 Å, Si₂ at 2.9 Å, which ranks 0.53 J/m² behind: electron barrier 2.20 eV, hole barrier 7.41 eV, dipole +2.30 eV and work of separation 0.64 J/m², with a bare work function of 4.12 eV for ZrSi₂ and Zr–F nearest across (its joined cell's furthest atom, of Si, moved 0.72 Å)"], "bonding": "shortest distance across 2.31 Å (Zr–F, the film's atom first); contacts within 1.17 times their covalent radii and 0.7 Å of both atoms' shortest: Zr–F 7.0 per nm² at 2.31 Å, Si–Na 7.0 per nm² at 2.92 Å", "structure": {"cell_A": [[5.269, 0.0, 0.0], [0.0, 5.442, 0.0], [0.0, 0.0, 46.08]], "symbols": "F F Mg Mg F F Na Na F F F F Mg Mg F F Na Na F F F F Mg Mg F F Na Na F F F F Mg Mg F F Na Na F F F F Mg Mg F F Na Na F F Si Si Zr Si Si Zr Si Si Zr Si Si Zr Si Si Zr Si Si Zr Si Si Zr Si Si Zr", "substrate_atoms": 50, "positions_from_the_learned_potential_A": [[3.75, 1.2, 7.04], [4.15, 3.92, 7.03], [2.71, 2.75, 7.5], [5.19, 0.03, 7.5], [1.48, 4.26, 7.73], [1.15, 1.54, 7.73], [2.53, 0.27, 9.29], [0.11, 2.99, 9.29], [3.15, 2.57, 9.37], [4.75, 5.29, 9.37], [1.06, 1.61, 10.85], [1.58, 4.33, 10.85], [5.27, 5.44, 11.27], [2.64, 2.72, 11.27], [4.21, 3.83, 11.66], [3.69, 1.11, 11.65], [2.71, 5.15, 13.16], [5.19, 2.43, 13.16], [2.13, 2.89, 13.16], [0.51, 0.17, 13.16], [3.68, 1.1, 14.67], [4.22, 3.82, 14.67], [2.63, 2.72, 15.05], [0.0, 0.0, 15.05], [1.59, 4.34, 15.43], [1.05, 1.62, 15.43], [2.56, 0.3, 16.94], [0.07, 3.02, 16.94], [3.14, 2.55, 16.94], [4.76, 5.27, 16.94], [1.05, 1.62, 18.45], [1.59, 4.34, 18.45], [0.0, 0.0, 18.83], [2.63, 2.72, 18.83], [4.22, 3.82, 19.21], [3.68, 1.1, 19.21], [2.69, 5.16, 20.65], [5.21, 2.44, 20.66], [2.17, 2.87, 20.75], [0.46, 0.14, 20.75], [3.65, 1.03, 22.39], [4.24, 3.76, 22.39], [2.61, 2.69, 22.62], [0.02, 5.41, 22.63], [1.58, 4.3, 22.99], [1.04, 1.58, 22.98], [2.67, 0.18, 24.38], [5.24, 2.92, 24.38], [2.93, 2.59, 24.61], [4.97, 5.31, 24.62], [3.96, 1.31, 39.05], [1.31, 1.32, 39.05], [2.63, 5.4, 36.92], [2.63, 2.68, 36.22], [3.95, 4.04, 34.68], [3.95, 1.32, 33.92], [0.0, 5.4, 31.81], [2.64, 5.4, 31.81], [1.32, 1.32, 29.71], [3.95, 1.32, 28.91], [2.61, 5.4, 27.32], [5.25, 5.4, 26.84], [1.32, 4.03, 39.05], [3.95, 4.04, 39.05], [5.26, 2.68, 36.92], [5.27, 5.4, 36.22], [1.32, 1.32, 34.68], [1.32, 4.04, 33.92], [2.64, 2.68, 31.81], [0.0, 2.68, 31.81], [3.95, 4.04, 29.71], [1.32, 4.04, 28.9], [0.03, 2.68, 27.32], [2.66, 2.68, 26.84]], "relaxed_positions_A": [[3.75, 1.2, 7.04], [4.15, 3.92, 7.03], [2.71, 2.75, 7.5], [5.19, 0.03, 7.5], [1.48, 4.26, 7.73], [1.15, 1.54, 7.73], [2.53, 0.27, 9.29], [0.11, 2.99, 9.29], [3.15, 2.57, 9.37], [4.75, 5.29, 9.37], [1.06, 1.61, 10.85], [1.58, 4.33, 10.85], [5.27, 5.44, 11.27], [2.64, 2.72, 11.27], [4.21, 3.83, 11.66], [3.69, 1.11, 11.65], [2.71, 5.15, 13.16], [5.19, 2.43, 13.16], [2.13, 2.89, 13.16], [0.51, 0.17, 13.16], [3.68, 1.1, 14.67], [4.22, 3.82, 14.67], [2.63, 2.72, 15.05], [0.0, 0.0, 15.05], [1.59, 4.34, 15.43], [1.05, 1.62, 15.43], [2.56, 0.3, 16.94], [0.07, 3.02, 16.94], [3.14, 2.55, 16.94], [4.76, 5.27, 16.94], [1.05, 1.62, 18.45], [1.59, 4.34, 18.45], [0.0, 0.0, 18.83], [2.63, 2.72, 18.83], [4.22, 3.82, 19.21], [3.68, 1.1, 19.21], [2.7, 5.16, 20.74], [5.2, 2.44, 20.74], [2.16, 2.88, 20.73], [0.48, 0.16, 20.73], [3.67, 1.08, 22.32], [4.24, 3.8, 22.32], [2.62, 2.72, 22.64], [0.02, 5.44, 22.64], [1.62, 4.37, 22.94], [1.01, 1.65, 22.94], [2.66, 0.23, 24.45], [5.25, 2.96, 24.44], [2.98, 2.59, 24.58], [4.92, 5.31, 24.58], [3.95, 1.34, 39.11], [1.31, 1.34, 39.11], [2.63, 5.42, 36.98], [2.63, 2.7, 36.28], [3.95, 4.06, 34.74], [3.95, 1.34, 33.98], [0.0, 5.43, 31.86], [2.64, 5.42, 31.87], [1.32, 1.34, 29.77], [3.95, 1.34, 28.95], [2.61, 5.42, 27.36], [5.25, 5.41, 26.86], [1.32, 4.06, 39.11], [3.95, 4.06, 39.11], [5.26, 2.7, 36.98], [5.26, 5.42, 36.28], [1.32, 1.34, 34.74], [1.31, 4.06, 33.98], [2.64, 2.71, 31.86], [0.0, 2.7, 31.87], [3.95, 4.06, 29.76], [1.32, 4.06, 28.96], [0.03, 2.69, 27.35], [2.65, 2.71, 26.86]], "largest_force_eV_per_A": 0.004}, "run_times": ["structure search with the learned potential PET-MAD and D3 (74 atoms): 119 s on 16 vCPUs (Intel Xeon).", "r²SCAN+rVV10 potentials and edges of a bulk crystal in our DFT code (20 atoms): 5 s on 16 vCPUs (AMD EPYC).", "HSE06 band edges of a bulk crystal in our DFT code (20 atoms): 13 s on 16 vCPUs (AMD EPYC).", "r²SCAN+rVV10 relaxation of a slab in our DFT code, 7 runs (24 to 74 atoms): 36 to 324 s each on 16 vCPUs (AMD EPYC, Intel Xeon).", "r²SCAN+rVV10 single point of a slab in our DFT code, 7 runs (24 to 74 atoms): 11 to 89 s each on 16 vCPUs (AMD EPYC)."]}